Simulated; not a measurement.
{"series": "Pairs of O on a site of As with a defect on a site of Ga in zinc-blende GaAs, at the charge 0", "what_changes": "the partner", "about": "These values are gathered from the members' own records, and the series may have further members that aren't given here. A pair of members is compared in the methods that have both. The methods disagree on it if two put it in opposite orders, each by more than any stated margin, and it's otherwise too close to tell if one is within that margin. Signs are counted likewise. A percentage is null where the mean size is within the margin. Agreement between methods doesn't show that they're right.", "quantities": [{"quantity": "the relaxation volume, in Å³", "methods_and_checks": ["Plane-wave PAW DFT, from supercells' stresses, with each method on its own lattice. Against measurements, and as a share of their mean size, HSE06 missed the volumes of 12 dopants in Si, Ge, GaAs and diamond by 20% on average, the pressure shifts of 16 levels in Si, Ge, GaAs and InP by 19%, and the traceless dipoles of 6 defects in Si and diamond by 26%, with every clear sign right. Most of those levels' shifts are largely the band's own. No other host was checked, and so no oxide or nitride."], "members": [{"member": "Be on a site of Ga", "HSE06": -25.6, "DD-r²SCAN": -24.8, "r²SCAN": -25.0}, {"member": "Cu on a site of Ga", "HSE06": -19.7, "DD-r²SCAN": -19.9, "r²SCAN": -20.2}, {"member": "Mg on a site of Ga", "HSE06": -10.3, "DD-r²SCAN": -10.3, "r²SCAN": -10.5}, {"member": "Si on a site of Ga", "HSE06": -22.3, "DD-r²SCAN": -21.4, "r²SCAN": -21.4}, {"member": "Sn on a site of Ga", "HSE06": -11.5, "DD-r²SCAN": -10.6, "r²SCAN": -10.3}, {"member": "Zn on a site of Ga", "HSE06": -16.5, "DD-r²SCAN": -16.8, "r²SCAN": -17.0}, {"member": "a vacancy of Ga", "HSE06": -28.5, "DD-r²SCAN": -28.0, "r²SCAN": -29.0}], "agreement": {"margin": 0.7, "all methods": {"on_each_member's_sign": {"agree": 7, "disagree": 0}, "on_each_pair's_order": {"agree": 20, "disagree": 0, "too_close_to_tell": 1}}, "DD-r²SCAN against HSE06": {"on_each_member's_sign": {"agree": 7, "disagree": 0}, "on_each_pair's_order": {"agree": 20, "disagree": 0, "too_close_to_tell": 1}, "mean_difference": 0.371, "mean_absolute_difference_as_percent_of_the_mean_size": 2.7, "mean_absolute_difference_in_changes_between_members_as_percent_of_their_mean_size": 7.4}, "r²SCAN against HSE06": {"on_each_member's_sign": {"agree": 7, "disagree": 0}, "on_each_pair's_order": {"agree": 20, "disagree": 0, "too_close_to_tell": 1}, "mean_difference": 0.143, "mean_absolute_difference_as_percent_of_the_mean_size": 3.3, "mean_absolute_difference_in_changes_between_members_as_percent_of_their_mean_size": 10.2}}}]}